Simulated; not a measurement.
{"formula": "SrGe7P12", "space_group": "R-3", "property": "infrared spectrum", "method": {"name": "r²SCAN, from the harmonic vibrations at Γ and the Born charges", "program": "dft", "known_error": "In our tests of r²SCAN on 200 measured infrared and Raman lines of 41 crystals, half of the frequencies were within 1.6% and nine in ten within 7%, soft ones worst, but no intensity was compared with a measurement."}, "notes": ["By symmetry, the optical modes are 9Ag + 9Eg, seen in Raman spectra alone; and 10Au + 10Eu, seen in infrared spectra alone.", "Only a few kinds of bond are examined in naming a mode's motion, so it may also stretch others.", "The lines are at their harmonic, transverse frequencies. Stability away from Γ wasn't calculated. Intensities are areas, averaged over directions and for a mole of the formula as it's written. A relative one has the largest as 100, and is null where symmetry forbids the line. Brackets give the direction of the field that is absorbed. Only the main shares of the kinetic energy are given.", "The remaining notes are on the crystal's structure and ground state.", "The gap in r²SCAN is typically 20 to 30% too narrow, by our tests."], "caution": "Some of these results are doubtful; see the notes after them.", "structure": {"cell": {"a": 12.709, "c": 9.214}, "sites": [["Sr", "3a", 0, 0, 0], ["Ge", "3b", 0, 0, 0.5], ["Ge", "18f", 0.0302, 0.429, 0.0465], ["P", "18f", 0.0046, 0.5696, 0.7033], ["P", "18f", 0.0664, 0.8949, 0.6853]], "relaxed_in": "r²SCAN", "starting_structure": "a guess, made by putting other elements into another crystal's structure, and relaxing or resizing it with learned potentials"}, "values": {"infrared_active_lines": 20, "strongest_line_cm-1": 351, "its_intensity_km_per_mol": 732, "total_intensity_km_per_mol": 3388, "highest_polar_longitudinal_frequency_cm-1": 436, "lines": [{"frequency_cm-1": 19, "symmetry": "Eu (⊥ c)", "relative_intensity": 26, "raman_active": false, "kinetic_energy": "Sr 90%"}, {"frequency_cm-1": 64, "symmetry": "Au (∥ c)", "relative_intensity": 15, "raman_active": false, "kinetic_energy": "Sr 78%, Ge 17%"}, {"frequency_cm-1": 96, "symmetry": "Au (∥ c)", "relative_intensity": 2, "raman_active": false, "kinetic_energy": "Ge 73%, P 21%"}, {"frequency_cm-1": 99, "symmetry": "Ag", "relative_intensity": null, "raman_active": true, "kinetic_energy": "Ge 57%, P 43%"}, {"frequency_cm-1": 101, "symmetry": "Eu (⊥ c)", "relative_intensity": 3, "raman_active": false, "kinetic_energy": "Ge 77%, P 23%"}, {"frequency_cm-1": 109, "symmetry": "Au (∥ c)", "relative_intensity": 1, "raman_active": false, "kinetic_energy": "Ge 63%, P 33%"}, {"frequency_cm-1": 126, "symmetry": "Eg", "relative_intensity": null, "raman_active": true, "kinetic_energy": "Ge 62%, P 38%"}, {"frequency_cm-1": 127, "symmetry": "Eu (⊥ c)", "relative_intensity": 28, "raman_active": false, "kinetic_energy": "Ge 82%, P 18%"}, {"frequency_cm-1": 137, "symmetry": "Au (∥ c)", "relative_intensity": 9, "raman_active": false, "kinetic_energy": "Ge 56%, P 43%"}, {"frequency_cm-1": 139, "symmetry": "Ag", "relative_intensity": null, "raman_active": true, "kinetic_energy": "Ge 69%, P 31%"}, {"frequency_cm-1": 149, "symmetry": "Eg", "relative_intensity": null, "raman_active": true, "kinetic_energy": "P 59%, Ge 41%"}, {"frequency_cm-1": 159, "symmetry": "Eu (⊥ c)", "relative_intensity": 13, "raman_active": false, "kinetic_energy": "Ge 58%, P 42%"}, {"frequency_cm-1": 175, "symmetry": "Ag", "relative_intensity": null, "raman_active": true, "kinetic_energy": "P 85%, Ge 15%"}, {"frequency_cm-1": 176, "symmetry": "Eg", "relative_intensity": null, "raman_active": true, "kinetic_energy": "P 71%, Ge 29%"}, {"frequency_cm-1": 188, "symmetry": "Au (∥ c)", "relative_intensity": 23, "raman_active": false, "kinetic_energy": "P 64%, Ge 35%"}, {"frequency_cm-1": 191, "symmetry": "Eu (⊥ c)", "relative_intensity": 72, "raman_active": false, "kinetic_energy": "P 60%, Ge 40%"}, {"frequency_cm-1": 221, "symmetry": "Eu (⊥ c)", "relative_intensity": 27, "raman_active": false, "kinetic_energy": "P 82%, Ge 18%", "motion": "stretches Ge–P"}, {"frequency_cm-1": 230, "symmetry": "Eg", "relative_intensity": null, "raman_active": true, "kinetic_energy": "P 89%"}, {"frequency_cm-1": 243, "symmetry": "Ag", "relative_intensity": null, "raman_active": true, "kinetic_energy": "P 98%", "motion": "stretches Ge–P"}, {"frequency_cm-1": 254, "symmetry": "Eg", "relative_intensity": null, "raman_active": true, "kinetic_energy": "Ge 73%, P 27%"}, {"frequency_cm-1": 255, "symmetry": "Au (∥ c)", "relative_intensity": 61, "raman_active": false, "kinetic_energy": "P 58%, Ge 42%", "motion": "stretches Ge–P"}, {"frequency_cm-1": 262, "symmetry": "Ag", "relative_intensity": null, "raman_active": true, "kinetic_energy": "Ge 76%, P 24%"}, {"frequency_cm-1": 319, "symmetry": "Au (∥ c)", "relative_intensity": 19, "raman_active": false, "kinetic_energy": "P 87%", "motion": "stretches Ge–P"}, {"frequency_cm-1": 330, "symmetry": "Eu (⊥ c)", "relative_intensity": 3, "raman_active": false, "kinetic_energy": "P 82%, Ge 18%", "motion": "stretches Ge–P"}, {"frequency_cm-1": 331, "symmetry": "Ag", "relative_intensity": null, "raman_active": true, "kinetic_energy": "P 75%, Ge 25%", "motion": "stretches Ge–P"}, {"frequency_cm-1": 334, "symmetry": "Eg", "relative_intensity": null, "raman_active": true, "kinetic_energy": "P 73%, Ge 27%", "motion": "stretches Ge–P"}, {"frequency_cm-1": 351, "symmetry": "Eu (⊥ c)", "relative_intensity": 100, "raman_active": false, "kinetic_energy": "P 77%, Ge 23%", "motion": "stretches Ge–P"}, {"frequency_cm-1": 363, "symmetry": "Eg", "relative_intensity": null, "raman_active": true, "kinetic_energy": "P 67%, Ge 33%", "motion": "stretches Ge–P"}, {"frequency_cm-1": 363, "symmetry": "Ag", "relative_intensity": null, "raman_active": true, "kinetic_energy": "P 70%, Ge 30%", "motion": "stretches Ge–P"}, {"frequency_cm-1": 369, "symmetry": "Au (∥ c)", "relative_intensity": 13, "raman_active": false, "kinetic_energy": "P 71%, Ge 29%", "motion": "stretches Ge–P"}, {"frequency_cm-1": 387, "symmetry": "Ag", "relative_intensity": null, "raman_active": true, "kinetic_energy": "P 74%, Ge 26%", "motion": "stretches Ge–P"}, {"frequency_cm-1": 387, "symmetry": "Eu (⊥ c)", "relative_intensity": 33, "raman_active": false, "kinetic_energy": "P 76%, Ge 24%", "motion": "stretches Ge–P"}, {"frequency_cm-1": 391, "symmetry": "Au (∥ c)", "relative_intensity": 5, "raman_active": false, "kinetic_energy": "P 80%, Ge 20%", "motion": "stretches Ge–P"}, {"frequency_cm-1": 398, "symmetry": "Eg", "relative_intensity": null, "raman_active": true, "kinetic_energy": "P 75%, Ge 25%", "motion": "stretches Ge–P"}, {"frequency_cm-1": 432, "symmetry": "Eu (⊥ c)", "relative_intensity": 8, "raman_active": false, "kinetic_energy": "P 99%", "motion": "stretches P–P"}, {"frequency_cm-1": 436, "symmetry": "Au (∥ c)", "relative_intensity": 0, "raman_active": false, "kinetic_energy": "P 99%", "motion": "stretches P–P"}, {"frequency_cm-1": 436, "symmetry": "Ag", "relative_intensity": null, "raman_active": true, "kinetic_energy": "P 100%", "motion": "stretches P–P"}, {"frequency_cm-1": 439, "symmetry": "Eg", "relative_intensity": null, "raman_active": true, "kinetic_energy": "P 100%", "motion": "stretches P–P"}]}, "ground_state": {"method": "r²SCAN", "program": "dft", "energy_above_hull_meV_per_atom": 0, "magnetic_order": "none"}, "notes_on_the_results": {"notes": ["The Born charges, as means over directions and each element's atoms, are 3.39 for Sr, 1.63 for Ge and −1.24 for P. A line's dipole needn't follow from the mean Born charges, since their principal values run from 0.76 to 3.87 for Ge and from −1.73 to −0.59 for P.", "The polar mode at 19 cm⁻¹ is so soft that a small error in the forces would move it far.", "The lowest vibration at Γ, at 19 cm⁻¹, is too near zero to tell whether the crystal would distort."]}, "run_times": {"this_property": ["r²SCAN DFPT Γ-point phonons, permittivity and Born charges with their ground state (20 atoms, 4×4×4 k-mesh, further k-points of its own for the field's response): 2.4 min on 16 vCPUs (Intel Xeon).", "r²SCAN DFPT Γ-point phonons with their ground state (20 atoms, 208 k-points): 4.3 min on 16 vCPUs (Intel Xeon).", "Together these used 1.8 vCPU-hours."]}}